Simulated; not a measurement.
{"formula": "Co2Ta9Se6", "space_group": "P-62m", "property": "Bader charges", "method": {"name": "r²SCAN, with Bader's analysis of the density", "program": "our DFT code", "known_error": "In our tests on over 100 crystals, our DFT code's and VASP's mean charges of an element differed by 0.01 e in the median, and by about 0.3 e at most, in perchlorates, where our DFT code's match a calculation with all the electrons."}, "notes": ["Sites are numbered by element in the order of the structure's list, and are given only where an element's atoms differ by 0.05 e or more.", "A Bader charge is not an oxidation state: in a salt it's usually smaller, and in an alloy it also counts how the atoms share the space.", "Our own script averages the atoms' charges, and gives any maximum of the density on a bond between two like atoms of a non-metal or metalloid to those atoms.", "Electrons between the atoms, as in an electride, count as an atom's unless the density has a maximum there.", "The values leave out spin–orbit coupling.", "The remaining notes are on the crystal's structure and ground state.", "r²SCAN can give a metal moments that are too large, or that the real one lacks, and can choose the wrong order."], "structure": {"cell": {"a": 10.431, "c": 3.433}, "sites": [["Co", "2c", "1/3", "2/3", 0], ["Ta", "3f", 0.456, 0, 0], ["Ta", "6k", 0.2054, 0.732, 0.5], ["Se", "3f", 0.7105, 0, 0], ["Se", "3g", 0.2643, 0, 0.5]], "relaxed_in": "r²SCAN", "starting_structure": "a guess, made by putting other elements into another crystal's structure, and relaxing or resizing it with learned potentials"}, "values": {"mean_charges_e": {"Co": -1.46, "Ta": 1.0, "Se": -1.01}, "charges_of_unlike_sites_e": {"Ta1": 0.91, "Ta2": 1.04}, "mean_basin_volumes_Å3": {"Co": 15.3, "Ta": 15.5, "Se": 24.7}}, "ground_state": {"method": "r²SCAN", "program": "our DFT code", "energy_above_hull_meV_per_atom": 16, "magnetic_order": "antiferromagnetic"}, "run_times": {"this_property": ["Our DFT code, r²SCAN single point with Bader charges (34 atoms, 324 k-points, spin-polarised): 4.5 min on 16 vCPUs (AMD EPYC)."]}}